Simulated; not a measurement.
{"formula": "Bi3HfNbO9", "space_group": "P2_1", "property": "Bader charges", "method": {"name": "r²SCAN, with Bader's analysis of the density", "program": "our DFT code", "known_error": "In our tests on over 100 crystals, our DFT code's and VASP's mean charges of an element differed by 0.01 e in the median, and by about 0.3 e at most, in perchlorates, where our DFT code's match a calculation with all the electrons."}, "notes": ["Sites are numbered by element in the order of the structure's list, and are given only where an element's atoms differ by 0.05 e or more.", "A Bader charge is not an oxidation state: in a salt it's usually smaller, and in an alloy it also counts how the atoms share the space.", "Our own script averages the atoms' charges, and gives any maximum of the density on a bond between two like atoms of a non-metal or metalloid to those atoms.", "The values leave out spin–orbit coupling.", "The remaining notes are on the crystal's structure and ground state.", "With spin–orbit coupling a gap in r²SCAN is usually too narrow, so it needn't be nearer the real one than the gap without."], "caution": "The crystal's structure or ground state is in some doubt; see the notes after the results.", "structure": {"cell": {"a": 5.488, "b": 5.557, "c": 13.278, "beta": 101.61}, "sites": [["Bi", "2a", 0.0135, 0, 0.0951], ["Bi", "2a", 0.2584, 0.0148, 0.4967], ["Bi", "2a", 0.4268, 0.9664, 0.8997], ["Hf", "2a", 0.3324, 0.5739, 0.6716], ["Nb", "2a", 0.1615, 0.5738, 0.3249], ["O", "2a", 0.0204, 0.81, 0.6258], ["O", "2a", 0.026, 0.5704, 0.1879], ["O", "2a", 0.0901, 0.2983, 0.6263], ["O", "2a", 0.2282, 0.7738, 0.9984], ["O", "2a", 0.2607, 0.2703, 1.0006], ["O", "2a", 0.3367, 0.6005, 0.8203], ["O", "2a", 0.3361, 0.616, 0.503], ["O", "2a", 0.3509, 0.8874, 0.3324], ["O", "2a", 0.4673, 0.3996, 0.3312]], "relaxed_in": "r²SCAN", "starting_structure": "a guess, made by putting other elements into another crystal's structure, and relaxing or resizing it with learned potentials"}, "values": {"mean_charges_e": {"Bi": 1.98, "Hf": 2.7, "Nb": 2.83, "O": -1.28}, "charges_of_unlike_sites_e": {"O1": -1.29, "O2": -1.18, "O3": -1.32, "O4": -1.23, "O5": -1.23, "O6": -1.31, "O7": -1.33, "O8": -1.31, "O9": -1.28}, "mean_basin_volumes_Å3": {"Bi": 18.6, "Hf": 10.3, "Nb": 9.3, "O": 13.7}}, "ground_state": {"method": "r²SCAN", "program": "our DFT code", "energy_above_hull_meV_per_atom": 2, "magnetic_order": "none"}, "notes_on_the_results": {"notes": ["The remaining notes are on the crystal's structure and ground state.", "The ground state's band edges weren't searched for again with spin–orbit coupling, so its gap with that may be too wide.", "Without spin–orbit coupling, a wide gap in r²SCAN of an oxide of Bi is typically within about 10% of the measured edge of absorption."]}, "run_times": {"this_property": ["Our DFT code, r²SCAN single point with Bader charges (28 atoms, 112 k-points): 32 s on 16 vCPUs (AMD EPYC)."]}}